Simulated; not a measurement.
{"formula": "Tb4OsCl4", "space_group": "C2/c", "property": "effective masses", "method": {"name": "r²SCAN+rVV10 without spin–orbit coupling or phonons, as the bare bands' conductivity masses, averaged over each edge's carriers at 300 K", "program": "Our DFT code and BoltzTraP2 26.3.1", "known_error": "We have no test on the edges of a gap that may lie between d levels, whose masses depend strongly on the functional."}, "notes": ["A carrier's mass is the harmonic mean over directions.", "The distance to the next band is the least at one k-point, among the states within 0.1 eV of the edge.", "Spin–orbit coupling on its heavy atoms can change the masses markedly.", "Real 4f levels, which are left out, can lie within the gap, and then take the place of a band edge.", "Coordinates of k are in the reciprocal axes of the conventional cell.", "The remaining notes are on the crystal's structure and ground state.", "Tb is calculated as trivalent, with its 4f electrons held in the core, so their moment and levels are left out. Its PAW file is pslibrary's, regenerated with an added f projector that was set by agreement with VASP.", "With spin–orbit coupling a gap in r²SCAN+rVV10 is usually too narrow, so it needn't be nearer the real one than the gap without.", "The ground state's values with spin–orbit coupling are our DFT code's without it, plus the changes that VASP finds in r²SCAN, since our DFT code can't add it with our PAW files that hold 4f electrons in the core."], "caution": "Some of these results are doubtful; see the notes after them.", "structure": {"cell": {"a": 12.125, "b": 11.947, "c": 6.471, "beta": 90.32}, "sites": [["Tb", "8f", 0.0772, 0.1838, 0.4877], ["Tb", "8f", 0.1815, 0.0775, 0.0074], ["Os", "4e", 0, 0.9934, 0.25], ["Cl", "8f", 0.1193, 0.3024, 0.0949], ["Cl", "8f", 0.1979, 0.3848, 0.5954]], "relaxed_in": "r²SCAN+rVV10", "starting_structure": "a guess, made by putting other elements into another crystal's structure, and relaxing or resizing it with learned potentials"}, "values": {"electron_mass_mₑ": 2.5, "electron_masses_by_direction_mₑ": {"at 4° from the normal to the ab plane": 1.2, "at 4° from a": 4.6, "along b": 8.9}, "electron_density_of_states_mass_mₑ": 5.5, "effective_density_of_conduction_states_at_300_K_per_cm3": 3.2e+20, "conduction_bottom_at": "Γ", "distance_to_the_next_conduction_band_eV": 0.0, "hole_mass_mₑ": 1.7, "hole_masses_by_direction_mₑ": {"along c": 0.64, "along b": 8.5, "along a": 8.7}, "hole_density_of_states_mass_mₑ": 4.1, "effective_density_of_valence_states_at_300_K_per_cm3": 2.1e+20, "valence_top_at": "zone-boundary point k = (1, 0, 0)", "distance_to_the_next_valence_band_eV": 0.01}, "ground_state": {"method": "r²SCAN+rVV10", "program": "our DFT code", "energy_above_hull_meV_per_atom": 0, "magnetic_order_without_4f_moments": "none"}, "notes_on_the_results": {"notes": ["HSE06 puts the conduction bottom near k = (0.34, 0.04, −0.01), so the electrons' masses may differ from these.", "The remaining notes are on the crystal's structure and ground state.", "The ground state's band edges weren't searched for again with spin–orbit coupling, so its gap with that may be too wide.", "At its size, the gap in r²SCAN+rVV10 is typically 20 to 40% too narrow, by our tests, and can be under half the real one."]}, "run_times": {"this_property": ["Our DFT code, r²SCAN+rVV10 single point with band energies, 6 runs (18 atoms, 48 k-points): from 14 s (bands at 37 k-points) to 67 s (bands at 258 k-points) on 16 vCPUs (Intel Xeon), summing to 4.3 min.", "BoltzTraP2, band interpolation and Boltzmann transport (18 atoms, 8 bands, 538 irreducible k-points): 15 s on 4 vCPUs (Intel Xeon).", "Together these used 70 vCPU-minutes."]}}